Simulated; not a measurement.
{"property": "segregation of a dopant, solute or vacancy to a planar fault", "host": "ZnS", "host_structure": "zinc-blende", "fault": "intrinsic stacking fault on (1 1 1)", "guest": "In on a site of Zn, at a charge of +1", "series": ["Guests on sites of Zn at the intrinsic stacking fault on (1 1 1) in zinc-blende ZnS"], "definition": "A segregation energy is that of the cell with the guest at a site, less that with it at the reference, 12.1 Å from the fault's middle. A negative one means that the fault binds the guest. The cell has a uniform background of opposite charge, and no free carriers. The record is for this charge alone, which needn't be the stable one. The fault is polar: in r²SCAN an electron's potential energy steps by +0.022 eV across it, as the height rises towards the cation face. So a positive guest lies 0.022 eV higher anywhere below the fault, until free carriers screen the step. Its energies are shifted to count from the crystal on the other side, with the repeated cell's own field taken out. Every method takes r²SCAN's step, so they agree more than they otherwise would.", "method": "r²SCAN, with plane waves and PAW, in a fixed periodic cell of 192 sites, in which the faults lie 25 Å apart and the guest 13.2 Å from its images. The learned potential PET-MAD, which knows no charge, relaxed 24 starts, with the guest or its neighbours pushed off each site. r²SCAN relaxed every atom, from each ideal site, shaken and without symmetry. The plane waves faded out smoothly about a cutoff of 360 eV, with Gaussian smearing of 0.01 eV, and energies are taken to zero width. The k-mesh was 2×2×1, shifted off Γ. The DFT code's search for lower electronic states ran on each final structure, and included magnetic ones. HSE06 and PBEsol repeated the main sites as single points on r²SCAN's structures, at 300 and 300 eV. The structures were scaled by 0.994 for PBEsol, which brings the pure host to that functional's own volume. There is no spin–orbit coupling, and no vibration or temperature. Neighbours are listed out to 2.85 Å, or to 1.22 times the nearest one's distance if that is more.", "known_errors": "No segregation energy has been checked against a measurement. Wider or longer cells moved ten guests' energies by 0.003 eV (3%) on average, and at most by 0.019. A search with about three times the starts, and harder shakes, changed one of 32 cases drawn at random by over 0.01 eV: an interstitial H, by 0.08. None of those guests had a lone pair.", "segregation_energy_on_the_site_nearest_the_fault's_middle_eV": {"r2SCAN": -0.013, "HSE06": -0.008, "PBEsol": -0.013}, "agreement": "A method is within 0.01 of zero, so the sign is unsure. They span 0.005, or 44% of their mean size.", "sites": [{"height_ang": 0.39, "segregation_energy_eV": {"r2SCAN": -0.013, "HSE06": -0.008, "PBEsol": -0.013}, "r2SCAN": {"without_the_guest": {"stacking": "hexagonal", "neighbours_ang": "4 S at 2.337", "bader_charge_e": 0.98}, "neighbours_ang": "4 S at 2.463", "move_off_the_site_ang": 0.01, "bader_charge_e": 1.37, "gap_on_a_mesh_that_misses_the_band_edges_eV": 2.91}}, {"height_ang": -2.73, "segregation_energy_eV": {"r2SCAN": 0.008, "HSE06": 0.014, "PBEsol": 0.008}, "r2SCAN": {"without_the_guest": {"stacking": "hexagonal", "neighbours_ang": "4 S at 2.337", "bader_charge_e": 0.97}, "neighbours_ang": "4 S at 2.463", "move_off_the_site_ang": 0.0, "bader_charge_e": 1.36, "gap_on_a_mesh_that_misses_the_band_edges_eV": 2.9}}, {"height_ang": 3.51, "segregation_energy_eV": {"r2SCAN": -0.012}, "r2SCAN": {"without_the_guest": {"stacking": "cubic", "neighbours_ang": "4 S at 2.334", "bader_charge_e": 0.97}, "neighbours_ang": "4 S at 2.462", "move_off_the_site_ang": 0.01, "bader_charge_e": 1.36, "gap_on_a_mesh_that_misses_the_band_edges_eV": 2.91}}, {"height_ang": -5.85, "segregation_energy_eV": {"r2SCAN": 0.022}, "r2SCAN": {"without_the_guest": {"stacking": "cubic", "neighbours_ang": "4 S at 2.334", "bader_charge_e": 0.97}, "neighbours_ang": "4 S at 2.461", "move_off_the_site_ang": 0.0, "bader_charge_e": 1.36, "gap_on_a_mesh_that_misses_the_band_edges_eV": 2.88}}, {"height_ang": 9.73, "segregation_energy_eV": {"r2SCAN": 0.0}, "r2SCAN": {"without_the_guest": {"stacking": "cubic", "neighbours_ang": "4 S at 2.334", "bader_charge_e": 0.97}, "neighbours_ang": "4 S at 2.462", "move_off_the_site_ang": 0.0, "bader_charge_e": 1.36, "gap_on_a_mesh_that_misses_the_band_edges_eV": 2.88}}, {"height_ang": -12.07, "role": "the reference", "stands_at_eV": 0.022, "r2SCAN": {"without_the_guest": {"stacking": "cubic", "neighbours_ang": "4 S at 2.334", "bader_charge_e": 0.97}, "neighbours_ang": "4 S at 2.462", "move_off_the_site_ang": 0.0, "bader_charge_e": 1.36, "gap_on_a_mesh_that_misses_the_band_edges_eV": 2.87}}], "clean_fault_r2SCAN": {"energy_mJ_per_m2": 12.4, "expansion_along_the_normal_ang": 0.019, "volume_for_each_site_ang3": 19.59}, "perfect_crystal_r2SCAN": {"space_group": "F-43m (216)", "unstrained_cell_to_which_the_indices_refer": {"a_ang": 5.39, "b_ang": 5.39, "c_ang": 5.39, "alpha": 90.0, "beta": 90.0, "gamma": 90.0}, "bulk_modulus_at_fixed_shape_and_sites_GPa": 79, "unstrained_gap_eV": 2.71}, "structures_r2SCAN": {"about": "The atoms are those nearest the guest, in Å from it, with z along the fault's normal.", "cell_ang": [[11.435, -6.602, 0.0], [0.0, 13.203, 0.0], [0.0, 0.0, 24.915]], "at_a_height_of_0.39_ang": ["In 0.000 0.000 0.000", "S -2.010 -1.161 -0.821", "S 0.000 2.321 -0.820", "S 2.010 -1.160 -0.820", "S 0.000 0.000 2.465", "Zn -3.883 0.022 0.026", "Zn 1.961 3.353 0.026", "Zn 3.884 0.021 0.026", "Zn -1.923 -3.375 0.026", "Zn 1.923 -3.374 0.027", "Zn -1.961 3.353 0.026", "S 0.000 0.000 -3.889", "Zn 0.000 2.225 -3.201", "Zn 1.928 -1.113 -3.201", "Zn -1.927 -1.113 -3.201", "Zn -1.964 -1.134 3.172", "Zn 0.000 2.268 3.172", "Zn 1.964 -1.134 3.172"], "at_the_reference": ["In 0.000 0.000 0.000", "S 0.000 0.000 2.461", "S 2.008 1.160 -0.826", "S 0.000 -2.319 -0.826", "S -2.008 1.160 -0.827", "Zn 3.882 -0.023 0.017", "Zn 1.961 -3.351 0.017", "Zn 1.921 3.375 0.017", "Zn -1.962 -3.350 0.017", "Zn -3.882 -0.023 0.017", "Zn -1.921 3.374 0.017", "Zn -1.965 -1.134 3.164", "Zn 1.965 -1.134 3.164", "Zn 0.000 2.269 3.164", "Zn 0.000 -2.219 -3.203", "Zn 1.922 1.109 -3.203", "Zn -1.922 1.110 -3.204"]}, "run_times": ["r²SCAN relaxation of the perfect crystal, in the DFT code (2 atoms): 7 s on 8 vCPUs (AMD EPYC).", "r²SCAN relaxation of a fault, with single points of it and of the perfect crystal, in the DFT code, 2 runs (16 to 28 atoms): 29 to 82 s each on 16 vCPUs (AMD EPYC).", "a search of a guest's sites and forms on the learned potential PET-MAD (192 atoms): 80 s on 16 vCPUs (Intel Xeon).", "r²SCAN runs of the wide cell without a guest, in the DFT code, 2 runs (192 atoms): 28 to 81 s each on 16 vCPUs (AMD EPYC, AMD EPYC 9755).", "r²SCAN relaxation and single point of a guest at one site, in the DFT code, 6 runs (192 atoms): 401 to 454 s each on 16 vCPUs (AMD EPYC 9755, Intel Xeon 6975P-C).", "HSE06 single points on r²SCAN's structures, in the DFT code (192 atoms): 45 s on one H100.", "PBEsol search for the perfect crystal's volume, in the DFT code (2 atoms): 4 s on 8 vCPUs (AMD EPYC).", "PBEsol single points on r²SCAN's structures, in the DFT code, 3 runs (192 atoms): 171 to 195 s each on 16 vCPUs (AMD EPYC 9755)."]}